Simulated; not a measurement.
{"formula": "YPt5Sn2", "space_group": "Immm", "property": "plasma frequency and Fermi velocity", "method": {"name": "r²SCAN", "program": "The DFT code and BoltzTraP2 26.3.1", "known_error": "In our tests on 28 metals, its plasma frequencies missed the measured ones by 13% in the median and were mostly too high, most of all in the magnets Fe and FeSn, at 1.7 and 2.6 times the measured."}, "notes": ["BoltzTraP2 interpolated the bands from 578 irreducible k-points. The sums over the Fermi surface are at 300 K, without spin–orbit coupling. The plasma frequency is Drude's, unscreened. All electrons are taken to have one mean free path λ, which isn't calculated. Correlations that make electrons heavier are left out."], "caution": "The crystal's structure or ground state is in some doubt; see the notes after the results.", "values": {"plasma_frequency_eV": 4.17, "rms_fermi_velocity_1e5_m_per_s": 6.65, "resistivity_times_mean_free_path_1e-16_ohm_m2": 20.1, "lowest_plasma_frequency_eV": 2.55, "highest_plasma_frequency_eV": 4.89, "resistivity_times_mean_free_path_along_best_axis_1e-16_ohm_m2": 13.2, "resistivity_times_mean_free_path_along_worst_axis_1e-16_ohm_m2": 46.8}, "structure": {"cell": {"a": 4.204, "b": 5.647, "c": 12.86}, "sites": [["Y", "2a", 0, 0, 0], ["Pt", "2d", 0.5, 0, 0.5], ["Pt", "8l", 0, 0.2426, 0.3854], ["Sn", "4j", 0.5, 0, 0.2861]], "relaxed_in": "r²SCAN", "starting_structure": "a guess, made by putting other elements into a known structure and scaling its cell"}, "ground_state": {"method": "r²SCAN", "program": "dft", "energy_above_hull_meV_per_atom": 73, "magnetic_order": "none"}, "notes_on_the_results": {"notes": ["The plasma frequency is 4.89 eV along a, 4.67 along c and 2.55 along b, with a root mean square of 4.17. On their own k-mesh, these sums have 0.29 states per eV and atom at the Fermi level.", "The resistivity times λ is 13.2 × 10⁻¹⁶ Ω m² along a, 19.3 along c and 46.8 along b, with a harmonic mean of 20.1.", "The remaining notes are on the crystal's structure and ground state.", "The crystal's relaxation moved far from the starting structure."]}, "run_times": {"this_property": ["r²SCAN single point with band energies (8 atoms, 320 k-points, bands at 93 k-points): 18 s on 4 vCPUs (AMD EPYC).", "r²SCAN single point with band energies, 4 runs (8 atoms, 320 k-points): from 10 s (bands at 249 k-points) to 17 s (bands at 578 k-points) on 16 vCPUs, summing to 56 s.", "BoltzTraP2, band interpolation and Boltzmann transport, 3 runs (8 atoms, 5 bands): from 6 s (93 irreducible k-points) to 7 s (578 irreducible k-points) on 4 vCPUs (AMD EPYC), summing to 19 s.", "Together these used 17 vCPU-minutes."]}}